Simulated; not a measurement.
{"film": "amorphous InGaZnO₄ of low density (4.75 g/cm³)", "defect": "an added O₂ molecule", "series": "O₂ molecules in amorphous InGaZnO₄ of low density (4.75 g/cm³), from site to site", "method": "Plane-wave PAW DFT in our DFT code, at the one k-point (¼, ¼, ¼) and at the film's own fixed lattice. r²SCAN found the structures, with the middle of a smooth cutoff at 330 eV in the searches and then at 540 eV. HSE06, DD-PBE0 and HISS are single points at those structures, at 510 eV. DD-PBE0 has 1/ε∞ = 0.337 of exact exchange, by the film's calculated ε∞, and HISS is a double range-separated hybrid. An even number of electrons was relaxed without spin, and then tested for a lower magnetic state in r²SCAN, but not in the hybrids. \"HSE06, relaxed\" is no single point, but has each structure converged again in HSE06. At each charge DFT relaxed starting structures about the site. Where a first round of those gave a form of the wanted sort, with an even number of electrons, a learned potential proposed more. The lowest form of that sort was taken, which needn't be the lowest in the cell. Where hops were searched, it then settled, step by step, into any lower minimum that it reaches with its charge kept, either over less than 0.2 eV or, if that minimum is no hop away, by a way no higher than its lowest hop. The film wasn't annealed about it. The two added O stay bonded: as a molecule at 0, a superoxide at −1 and a peroxide at −2. Unlike other even forms, the molecule was relaxed with spin, as a triplet, and has to keep at least 1.4 of its spin of 2 on its own atoms. Two separate added O may lie lower, and so may the charge −4, as two oxide ions. The first starts lay within about 3.5 Å of the chosen O, and were followed wherever they relaxed to. No dispersion correction was added, which would lower a molecule's energy in the film. Its turning and rattling are treated as harmonic vibrations, which is crude in a wide void. A hop moves the defect by over 1.5 Å, or changes which anions are bonded to each other. It keeps its charge all the way, and in r²SCAN has a barrier back of at least 0.15 eV. Ways on which the charge leaves for a band weren't aimed at, and don't count. A hop may only cross the void that it's in, and leaving that can take several times as much, so the lowest doesn't show how mobile it is. It starts beside its cell's widest void, so the barriers to leaving that are probably higher than those between narrower places. Only the triplet's moves to other voids were aimed at, and at most sites only to those in which the molecule has at least 1.6 of its spin. That shuts out narrow voids, and any where it shares its spin with the film's O. A way counts if it keeps 1.4 at every minimum, though it may have less at a saddle. Splitting, or bonding to the film's O as a singlet, may be easier. A hop's barrier is r²SCAN's highest saddle over the start, with no zero-point energy or correction for images. Where it has several, those within 0.1 eV of that one were tested too, and some lower ones, as where its prefactor is large. Its rate adds the waiting time over any of them that lengthens the wait by a quarter or more in some method. An untested one may still be the slowest. A rate is along that one way, and counts no time in any minimum but the start. A hop's end may fall further. A single hop may be undone, so these aren't the activation energies of diffusion. Climbing-image nudged elastic bands (NEBs) ran towards the likeliest neighbouring minima. A saddle was sought at each hump, and any that converged was relaxed down both sides, until saddles, or NEBs with no hump, joined the two ends, or a few rounds had run. The lowest hops found are given, with each sort of end in turn. Rates are from harmonic transition-state theory with quantum modes and no thermal expansion, times Skodje and Truhlar's tunnelling factor for a parabolic barrier. A prefactor is one saddle's rate divided by exp(−barrier/kT), so it includes the zero-point energy, which the barrier leaves out. Every method's rate has r²SCAN's prefactor, in which any other mode within 15 cm⁻¹ of zero counts as 15. The modes are the whole cell's, at the lower cutoff. Structures and charges are r²SCAN's. A way that was still unjoined after a few rounds of NEBs was dropped, unless those put it under every joined hop, in which case more were run. In, Ga and Zn count as bonded to O, F or N within 2.65, 2.35 and 2.5 Å, and to Cl within 0.35 more. Two anions are bonded within 2.1 Å, or 2.3 with Cl. A metal's count of O leaves out an added O₂. Its bond to O is broken or made if it passes that length by 0.15 Å on both sides.", "film's_making": "The film is modelled by 8 cubic, periodic and stoichiometric cells of 168 atoms, with no surface and no hydrogen of their own. A learned potential cooled each from a melt, at 10 K/ps from 1,900 to 700 K, in a swollen box that it then released, which left it less dense, with wider voids. r²SCAN relaxed the cells to zero pressure, though a cube keeps a shear stress of about 1 GPa, and aged them: it put a vacancy (neutral, and +2) or a proton at each O, or a hydride beside each metal atom, relaxed, undid that and relaxed again, and kept any form that was over 0.04 eV lower with no O–O or metal–metal bond. A wider search can still find lower ones. A sputtered or ALD film isn't made so, and its structure may differ.", "known_errors": "At 14 sites of seven such defects in two compositions, r²SCAN's search was repeated with about twice the starts and paths. Two, of F and Cl in an O's place, found lower starts and hadn't ended. Of the others' 14 lowest barriers, eight stayed within 0.05 eV, and six fell, by 3 to 23%, so a lower hop is often missed. Converged again in cells four times as large, in r²SCAN at the lower cutoff, 13 barriers moved by 0.06 eV (root mean square; 4% of their mean), and one of them by about 20%. Another, which moves 26 atoms, didn't converge there. At the same structures, 94 r²SCAN barriers, none of them O₂'s, differed in VASP by 0.05 eV (root mean square; 4% of their mean), and the oxide ion's by 9%. Against the RPA at the same structures, 131 barriers of F, Cl, N₂ and the oxide ion differed by 8% in r²SCAN, 4% in HSE06, 5% in DD-PBE0 and 14% in HISS (root mean squares, over their mean of 1.3 eV). These defects' prefactors weren't tested, and nor was the harmonic approximation.", "lab_check": "We know of no measured barrier or rate that is surely this defect's, so these values are unchecked.", "cell": {"atoms": "In24 Ga24 Zn24 O96", "side_Å": 13.65, "film's_density_g/cm³": 4.75}, "site": "cell 3, site 98, an O that was chosen beside its cell's widest void", "charges": [{"charge": "0", "start": {"it_is": "a triplet O₂ molecule", "bonds": ["O–O at 1.205 Å"], "its_anions": [{"atom": "O", "its_metals_(and_how_many_O_each_has)": "none", "Bader_charge_e": -0.04, "spin": 0.95}, {"atom": "O", "its_metals_(and_how_many_O_each_has)": "none", "Bader_charge_e": 0.02, "spin": 1.01}]}, "other_charges'_lowest_forms,_with_electrons_at_the_conduction_edge": {"−1": {"away_Å": 4.9, "over_this_start,_with_that_move_but_no_barrier_eV": {"r²SCAN": -0.03, "HSE06": 0.01, "DD-PBE0": -0.63, "HISS": -0.43}}, "−2": {"away_Å": 5.1, "over_this_start,_with_that_move_but_no_barrier_eV": {"r²SCAN": 0.32, "HSE06": 0.21, "DD-PBE0": -1.04, "HISS": -0.58}}}, "search": "72 relaxations at neighbouring places, 13 NEBs and 7 saddles, some of which may be the same", "hops": "None with a converged saddle, and its charge and spin kept all the way, was found within about 3.5 eV, which doesn't show that there is none.", "notes": ["It also shifts to and from a neighbouring place, over less than 0.2 eV and with too low a barrier back to count as a hop.", "r²SCAN's search found a way at about 3.14 eV on which its charge or spin doesn't stay in place, and which isn't counted.", "In r²SCAN, DD-PBE0 and HISS, another charge's lowest form lies under this one, so it may sooner change its charge in a film that has free electrons. Doing so in place may take more."]}], "note_on_the_runs": "A run of rough relaxations has up to four, with the time of all and the steps of the longest.", "run_times": ["rough r²SCAN relaxations of a search, in our DFT code, 18 runs (170 atoms): 906 to 4,249 s each on 8 vCPUs (AMD EPYC, Intel Xeon).", "rough r²SCAN bands, with their saddles and descents, in our DFT code, 13 runs (170 atoms): 496 to 10,421 s each on 8 vCPUs (AMD EPYC, Intel Xeon)."]}